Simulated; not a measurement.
{"series": "Wet etching of WO₂(OH)–OWO₂OH by F⁻", "what_changes": "the number of explicit waters", "about": "These values are gathered from the members' own records, and the series may have further members that aren't given here. A pair of members is compared in the methods that have both. The methods disagree on it if two put it in opposite orders, each by more than any stated margin, and it's otherwise too close to tell if one is within that margin. Signs are counted likewise. A percentage is null where the mean size is within the margin. Agreement between methods doesn't show that they're right.", "quantities": [{"quantity": "the free-energy barrier at 25 °C, in kJ/mol, as the largest rise from the separate reactants, their complex or an intermediate", "methods_and_checks": ["Each cluster is a free molecule, whose name gives the bond that breaks after a dash, or as atoms 1 and 2 of its SMILES, and one step's rate isn't a film's etch rate. The functionals' values are def2-TZVPD single points by PySCF 2.15.1, in SMD water unless another continuum is named, on B3LYP-D4's structures, which a learned potential proposed, and with B3LYP-D4's vibrations. Any CCSD(T) is Psi4 1.11's DLPNO, with MP2's correction to the basis limit and ωB97M-V's solvation. The separate reactants are the cluster alone, and the etchant with its waters, each at 1 mol/L but for water, which is pure. Every method's barrier is along the path whose top is the lowest found by ωB97M-V, though it may start from a minimum beside that path, and every method's highest free energy is on that same path, which needn't be the lowest by the other methods. These calculations missed their check against measurements. ωB97M-V's barriers are 13 kJ/mol (17%) off on average for molecules in water, and order 49 of 53 clearly different pairs rightly, but its differences are about as far off as the measured ones are large. Against films' etch rates it's 27 kJ/mol (30%) off for Si, Ge and their compounds, and 44 (54%) too low for metals' oxides. It orders only 24 of 35 clear pairs of films rightly, and wrongly makes nitride faster than silica in dilute HF, and Ge slower than Si in H₂O₂.", "A metal starts with at most four neighbours here, fewer than it has in many solids, and so may react far more easily than its film. Its levels include its uptake of water, which is taken to be fast, so they aren't like for like with a nonmetal's. It can take up only the case's own few waters, which it shares with any second metal, so it may still have too few.", {"for": ["no further water molecules", "1 further water molecule"], "about": "The continuum alone hydrates a small ion too weakly, so with few waters the separate reactants lie too high, by tens of kJ/mol where there are none, and the levels above them are too low. The barrier can still be much higher, with so little water to carry a proton or hydrate the group that leaves."}], "members": [{"member": "no further water molecules", "note": "Binding first.", "ωB97M-V": 30.9, "PBE0-D3(BJ)": 26.0, "r²SCAN-D4": 22.9, "LC-ωPBE-D3(BJ)": 31.5, "ωB97M-V in C-PCM": 31.3}, {"member": "1 further water molecule", "note": "Binding first. Its record lists a doubt.", "ωB97M-V": 39.7, "PBE0-D3(BJ)": 34.4, "r²SCAN-D4": 33.8, "LC-ωPBE-D3(BJ)": 38.3, "ωB97M-V in C-PCM": 40.9}, {"member": "2 further water molecules", "note": "Binding first.", "ωB97M-V": 37.4, "PBE0-D3(BJ)": 33.3, "r²SCAN-D4": 29.0, "LC-ωPBE-D3(BJ)": 35.4, "ωB97M-V in C-PCM": 33.8}, {"member": "3 further water molecules", "note": "Binding first. Its record lists a doubt.", "ωB97M-V": 33.2, "PBE0-D3(BJ)": 45.4, "r²SCAN-D4": 37.4, "LC-ωPBE-D3(BJ)": 33.4, "CCSD(T)": 47.7, "ωB97M-V in C-PCM": 26.4}, {"member": "4 further water molecules", "note": "Binding first.", "ωB97M-V": 42.3, "PBE0-D3(BJ)": 35.2, "r²SCAN-D4": 39.6, "LC-ωPBE-D3(BJ)": 39.7, "ωB97M-V in C-PCM": 56.8}, {"member": "6 further water molecules", "note": "Binding first.", "ωB97M-V": 46.0, "PBE0-D3(BJ)": 40.0, "r²SCAN-D4": 43.5, "LC-ωPBE-D3(BJ)": 42.4, "ωB97M-V in C-PCM": 42.1}], "agreement": {"margin": 4.0, "all methods": {"on_each_member's_sign": {"agree": 6, "disagree": 0}, "on_each_pair's_order": {"agree": 4, "disagree": 6, "too_close_to_tell": 5}}, "PBE0-D3(BJ) against ωB97M-V": {"on_each_member's_sign": {"agree": 6, "disagree": 0}, "on_each_pair's_order": {"agree": 6, "disagree": 4, "too_close_to_tell": 5}, "mean_difference": -2.53, "mean_absolute_difference_as_percent_of_the_mean_size": 17.3, "mean_absolute_difference_in_changes_between_members_as_percent_of_their_mean_size": 97.6}, "r²SCAN-D4 against ωB97M-V": {"on_each_member's_sign": {"agree": 6, "disagree": 0}, "on_each_pair's_order": {"agree": 8, "disagree": 1, "too_close_to_tell": 6}, "mean_difference": -3.88, "mean_absolute_difference_as_percent_of_the_mean_size": 13.8, "mean_absolute_difference_in_changes_between_members_as_percent_of_their_mean_size": 78.7}, "LC-ωPBE-D3(BJ) against ωB97M-V": {"on_each_member's_sign": {"agree": 6, "disagree": 0}, "on_each_pair's_order": {"agree": 9, "disagree": 0, "too_close_to_tell": 6}, "mean_difference": -1.47, "mean_absolute_difference_as_percent_of_the_mean_size": 4.5, "mean_absolute_difference_in_changes_between_members_as_percent_of_their_mean_size": 28.5}, "ωB97M-V in C-PCM against ωB97M-V": {"on_each_member's_sign": {"agree": 6, "disagree": 0}, "on_each_pair's_order": {"agree": 9, "disagree": 0, "too_close_to_tell": 6}, "mean_difference": 0.3, "mean_absolute_difference_as_percent_of_the_mean_size": 13.2, "mean_absolute_difference_in_changes_between_members_as_percent_of_their_mean_size": 119.7}}}, {"quantity": "the path's highest free energy above the separate reactants at 25 °C, in kJ/mol", "methods_and_checks": ["Each cluster is a free molecule, whose name gives the bond that breaks after a dash, or as atoms 1 and 2 of its SMILES, and one step's rate isn't a film's etch rate. The functionals' values are def2-TZVPD single points by PySCF 2.15.1, in SMD water unless another continuum is named, on B3LYP-D4's structures, which a learned potential proposed, and with B3LYP-D4's vibrations. Any CCSD(T) is Psi4 1.11's DLPNO, with MP2's correction to the basis limit and ωB97M-V's solvation. The separate reactants are the cluster alone, and the etchant with its waters, each at 1 mol/L but for water, which is pure. Every method's barrier is along the path whose top is the lowest found by ωB97M-V, though it may start from a minimum beside that path, and every method's highest free energy is on that same path, which needn't be the lowest by the other methods. These calculations missed their check against measurements. ωB97M-V's barriers are 13 kJ/mol (17%) off on average for molecules in water, and order 49 of 53 clearly different pairs rightly, but its differences are about as far off as the measured ones are large. Against films' etch rates it's 27 kJ/mol (30%) off for Si, Ge and their compounds, and 44 (54%) too low for metals' oxides. It orders only 24 of 35 clear pairs of films rightly, and wrongly makes nitride faster than silica in dilute HF, and Ge slower than Si in H₂O₂.", "A metal starts with at most four neighbours here, fewer than it has in many solids, and so may react far more easily than its film. Its levels include its uptake of water, which is taken to be fast, so they aren't like for like with a nonmetal's. It can take up only the case's own few waters, which it shares with any second metal, so it may still have too few.", {"for": ["no further water molecules", "1 further water molecule"], "about": "The continuum alone hydrates a small ion too weakly, so with few waters the separate reactants lie too high, by tens of kJ/mol where there are none, and the levels above them are too low. The barrier can still be much higher, with so little water to carry a proton or hydrate the group that leaves."}], "members": [{"member": "no further water molecules", "ωB97M-V": -79.4, "PBE0-D3(BJ)": -83.6, "r²SCAN-D4": -99.3, "LC-ωPBE-D3(BJ)": -73.3, "ωB97M-V in C-PCM": -98.6}, {"member": "1 further water molecule", "ωB97M-V": -54.0, "PBE0-D3(BJ)": -52.1, "r²SCAN-D4": -65.4, "LC-ωPBE-D3(BJ)": -50.7, "ωB97M-V in C-PCM": -86.5}, {"member": "2 further water molecules", "ωB97M-V": -47.8, "PBE0-D3(BJ)": -38.1, "r²SCAN-D4": -58.2, "LC-ωPBE-D3(BJ)": -43.9, "ωB97M-V in C-PCM": -90.6}, {"member": "3 further water molecules", "ωB97M-V": -37.4, "PBE0-D3(BJ)": -26.0, "r²SCAN-D4": -48.0, "LC-ωPBE-D3(BJ)": -34.8, "CCSD(T)": -24.6, "ωB97M-V in C-PCM": -87.2}, {"member": "4 further water molecules", "ωB97M-V": -24.1, "PBE0-D3(BJ)": -22.8, "r²SCAN-D4": -45.0, "LC-ωPBE-D3(BJ)": -21.3, "ωB97M-V in C-PCM": -69.5}, {"member": "6 further water molecules", "ωB97M-V": -36.3, "PBE0-D3(BJ)": -28.8, "r²SCAN-D4": -50.0, "LC-ωPBE-D3(BJ)": -37.6, "ωB97M-V in C-PCM": -93.3}], "agreement": {"margin": 4.0, "all methods": {"on_each_member's_sign": {"agree": 6, "disagree": 0}, "on_each_pair's_order": {"agree": 8, "disagree": 2, "too_close_to_tell": 5}}, "PBE0-D3(BJ) against ωB97M-V": {"on_each_member's_sign": {"agree": 6, "disagree": 0}, "on_each_pair's_order": {"agree": 13, "disagree": 0, "too_close_to_tell": 2}, "mean_difference": 4.6, "mean_absolute_difference_as_percent_of_the_mean_size": 12.9, "mean_absolute_difference_in_changes_between_members_as_percent_of_their_mean_size": 32.0}, "r²SCAN-D4 against ωB97M-V": {"on_each_member's_sign": {"agree": 6, "disagree": 0}, "on_each_pair's_order": {"agree": 13, "disagree": 0, "too_close_to_tell": 2}, "mean_difference": -14.5, "mean_absolute_difference_as_percent_of_the_mean_size": 31.1, "mean_absolute_difference_in_changes_between_members_as_percent_of_their_mean_size": 24.3}, "LC-ωPBE-D3(BJ) against ωB97M-V": {"on_each_member's_sign": {"agree": 6, "disagree": 0}, "on_each_pair's_order": {"agree": 14, "disagree": 0, "too_close_to_tell": 1}, "mean_difference": 2.9, "mean_absolute_difference_as_percent_of_the_mean_size": 7.2, "mean_absolute_difference_in_changes_between_members_as_percent_of_their_mean_size": 12.2}, "ωB97M-V in C-PCM against ωB97M-V": {"on_each_member's_sign": {"agree": 6, "disagree": 0}, "on_each_pair's_order": {"agree": 9, "disagree": 2, "too_close_to_tell": 4}, "mean_difference": -41.1, "mean_absolute_difference_as_percent_of_the_mean_size": 88.4, "mean_absolute_difference_in_changes_between_members_as_percent_of_their_mean_size": 71.6}}}]}